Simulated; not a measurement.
{"material": "Fm-3m Al(111) on Cmc2₁ Si₂N₂O(100)", "family": "metals on semiconductors and insulators", "design": {"substrate": "Si2N2O", "film": "Al", "fit": 1}, "method": "One abrupt interface between two stoichiometric slabs in vacuum, at 0 K, with the film strained to the substrate. Indices are on the axes of each space group's standard setting. Each crystal was relaxed beforehand in r²SCAN+rVV10 in VASP. The learned potential PET-MAD ranked its faces and endings, and with D3 chose the arrangement, and but for magnetic metals and some other magnets set the film's thinning and inner displacements and each slab's far face, which DFT holds as they are. r²SCAN+rVV10 in our DFT code (PAW, 480 eV, dipole correction) relaxed up to 6 Å on each side of the interface, and the same atoms of each slab alone, for up to three pairs of endings. The values are those of the pair with the highest work of separation less the cost of its two cuts, which is the potential's less what the bare slabs gain in DFT. That pair's bare substrate is then looked up in a table, made once beforehand, of the slabs that this library's calculations relaxed for the same cut of that face. The lowest in the same cell and on the same k-mesh is taken, unless one on another mesh, or in a smaller cell that tiles this one, is clearly lower. Any with more paired anions is passed over. The table's slab is run as it stands, in this cell and on this k-mesh, and here it's 0.39 J/m² lower than the search's own. So the work of separation, the substrate's bare levels and the dipole are that slab's. The bare film is the search's own, and may not be its lowest. The field that carries the joined cell's band edges to the interface is still fitted with the search's own slab. Band edges are those of the unstrained bulk crystals in HSE06, plus any spin–orbit shift, lined up by the atoms' potentials in each slab's middle, and followed to the interface along any field there.", "check_against_measurements": {"summary": "The barriers were compared with published measurements on 249 pairs, whatever face was measured and with a pair's two barriers related by its measured gap, and were 0.45 eV off for electrons and 0.53 for holes (root mean square), with the largest misses on wide gaps. Their differences between two substrates under one metal beat predicting none, though for electrons only narrowly without the gaps of over 5 eV, but those between two metals on one substrate didn't: they were 0.44 eV off against 0.38, though 70% of those measured at 0.2 eV or more had the right sign. The works were compared with those of 62 pairs, mostly from liquid drops on ceramics or glass and then raised by 28% (the median by which the solid metals' calculated surface energies exceed their liquids' measured surface tensions), and were 0.76 J/m² too high on average, most of all on nitrides, SiC and diamond, and their differences were worse than predicting none (1.04 against 0.54 J/m²). The dipole is unchecked. Where two metals' barriers were calculated to differ by 0.65 eV or more, the measured difference was typically a third of that, so a ranking of metals is the calculation's, and may not hold in real contacts. The 25 electron barriers that were calculated at 0.6 eV or less, with 1.5 eV or more for holes, were 0.5 eV too low on average. About a fifth of the library was added after this comparison: most of its magnets, ordered alloys and semimetals, every crystal of over 24 atoms, and those with Pr, Nd or a noble gas. Eleven electron barriers with those metals, seven of them Cr's, were then 0.77 eV off, or 0.43 without Cr on BN, which was 2.2 eV too low. Three more were stopped unfinished.", "properties": {"electron barrier": {"bar": "missed, with an error in a change of substrate of 0.63 eV, against a bar of 0.40 and 1.31 for predicting no change", "least_change_taken_as_resolved": "0.65 eV"}, "hole barrier": {"bar": "missed, with an error in a change of substrate of 0.80 eV, against a bar of 0.40 and 1.71 for predicting no change", "least_change_taken_as_resolved": "0.8 eV"}}, "failed": {"a barrier's change between two metals on one substrate": "an error of 0.44 eV, against a bar of 0.40 and 0.38 for predicting no change", "work of separation": "an error in a change of 1.04 J/m², against a bar of 0.45 and 0.54 for predicting no change"}}, "known_limit": "Against measurements of liquid metals on crystals with a gap, this method's works of separation did worse than predicting no change. They are those of ideal, clean faces, and can be many times the measured ones, above all on diamond, SiC and nitrides.", "warnings": ["Nothing tests how far the two crystals would react in time, or whether this interface could be grown. Other faces, endings or oxygen contents can give very different values."], "caution": "Some of these results are doubtful; see the notes after them.", "substrate": {"formula": "Si2N2O", "space_group": "Cmc2_1", "lattice_lengths_A": [8.874, 5.489, 4.849], "face": "(100)", "cells_in_the_ending": 1, "outer_planes_before_relaxing": "O, Si₂ at 1.6 Å, N₂ at 1.9 Å, N₂ at 2.5 Å (the cut goes through a plane of O₂, and leaves it partly filled, with O)", "on_the_relaxed_bare_face": "each element's outermost atom lies at a depth of 0.0 Å for O, 1.2 Å for Si and 1.4 Å for N", "hse06_gap_eV": 6.65, "r2scan_rvv10_gap_without_spin_orbit_coupling_eV": 5.54, "spin_orbit_coupling_included": false, "bare_ionisation_energy_eV": 8.07, "bare_electron_affinity_eV": 1.41}, "film": {"formula": "Al", "space_group": "Fm-3m", "lattice_lengths_A": [3.978, 3.978, 3.978], "face": "(111)", "cells_in_the_ending": 1, "outer_planes_before_relaxing": "Al, Al at 2.3 Å", "note": "The lattice lengths are the unstrained crystal's, and the bare levels the strained film's.", "bare_work_function_eV": 4.08}, "fit": "4 cells of Al(111) on 1 of Si₂N₂O(100), with [1-21] along [001], in 26.6 Å² and 74 atoms; the film is strained by −0.5% and −2.4% in the plane and +1.4% along its normal", "values": {"electron_barrier_eV": 3.39, "hole_barrier_eV": 3.26, "work_of_separation_J_per_m2": 2.21, "shortest_distance_across_A": 1.9, "interface_dipole_eV": -0.72}, "standard_errors": {}, "definitions": {"electron_barrier_eV": "The substrate's conduction edge less the Fermi level.", "hole_barrier_eV": "The Fermi level less the substrate's valence edge.", "work_of_separation_J_per_m2": "The energy to part the interface into two relaxed slabs, with the film still strained.", "shortest_distance_across_A": "The shortest distance between an atom of the substrate and one of the film.", "interface_dipole_eV": "How far joining raises the film's levels against the substrate's, from where a common vacuum level puts them."}, "search": ["the learned potential PET-MAD, with D3's dispersion, relaxed 32 placings, and has a work of separation of 2.62 J/m² for this one, against its own bare slabs", "Si₂N₂O ends, before relaxing and in one cell of its face, in O, Si₂ at 1.6 Å, N₂ at 1.9 Å, N₂ at 2.5 Å (the cut goes through a plane of O₂, and leaves it partly filled, with O)"], "other_endings": [], "bonding": "shortest distance across 1.90 Å (Al–O, the film's atom first); contacts within 1.17 times their covalent radii and 0.7 Å of both atoms' shortest: Al–O 7.5 per nm² at 1.90–1.94 Å, Al–Si 3.8 per nm² at 2.55 Å", "structure": {"cell_A": [[4.849, 0.0, 0.0], [0.0, 5.489, 0.0], [0.0, 0.0, 50.4]], "symbols": "O Si Si N N N N Si Si O O Si Si N N N N Si Si O O Si Si N N N N Si Si O O Si Si N N N N Si Si O O Si Si N N N N Si Si O Al Al Al Al Al Al Al Al Al Al Al Al Al Al Al Al Al Al Al Al Al Al Al Al", "substrate_atoms": 50, "positions_from_the_learned_potential_A": [[0.34, 1.61, 7.54], [0.06, 1.88, 9.01], [2.4, 3.49, 9.57], [3.22, 2.06, 9.59], [0.76, 3.45, 9.61], [0.75, 0.74, 10.2], [3.2, 4.84, 10.1], [2.41, 0.85, 10.5], [0.03, 4.72, 10.51], [0.22, 4.32, 12.08], [2.71, 1.15, 12.08], [4.85, 4.66, 13.65], [2.42, 0.83, 13.65], [3.17, 4.81, 14.01], [0.75, 0.68, 14.01], [0.75, 3.43, 14.58], [3.17, 2.06, 14.58], [2.42, 3.57, 14.95], [4.85, 1.91, 14.95], [0.25, 1.57, 16.52], [2.68, 3.92, 16.52], [4.85, 1.91, 18.08], [2.42, 3.57, 18.08], [3.17, 2.06, 18.45], [0.75, 3.43, 18.45], [0.75, 0.68, 19.02], [3.17, 4.81, 19.02], [2.42, 0.83, 19.38], [4.85, 4.66, 19.38], [0.25, 4.32, 20.95], [2.68, 1.17, 20.95], [4.85, 4.66, 22.52], [2.42, 0.83, 22.52], [3.17, 4.81, 22.88], [0.75, 0.68, 22.88], [0.75, 3.43, 23.46], [3.17, 2.06, 23.46], [2.42, 3.57, 23.82], [4.85, 1.91, 23.82], [0.24, 1.57, 25.39], [2.68, 3.92, 25.39], [4.84, 1.92, 26.96], [2.42, 3.59, 26.95], [3.17, 2.08, 27.33], [0.75, 3.43, 27.31], [0.74, 0.69, 27.91], [3.17, 4.82, 27.89], [2.42, 0.83, 28.23], [0.01, 4.64, 28.33], [2.65, 1.14, 29.85], [2.04, 1.24, 42.86], [1.22, 5.37, 40.52], [2.83, 5.37, 38.2], [2.02, 1.26, 35.87], [1.23, 5.34, 33.55], [2.81, 5.29, 31.2], [2.04, 3.99, 42.86], [1.22, 2.62, 40.52], [2.83, 2.63, 38.2], [2.02, 4.0, 35.87], [1.24, 2.64, 33.57], [2.8, 2.6, 31.1], [4.46, 2.62, 42.86], [3.65, 1.25, 40.52], [0.41, 1.26, 38.2], [4.45, 2.63, 35.87], [3.61, 1.24, 33.54], [0.35, 1.28, 31.45], [4.46, 5.36, 42.86], [3.65, 4.0, 40.52], [0.41, 4.0, 38.2], [4.45, 5.37, 35.87], [3.66, 3.98, 33.53], [0.35, 4.02, 30.79]], "relaxed_positions_A": [[0.34, 1.61, 7.54], [0.06, 1.88, 9.01], [2.4, 3.49, 9.57], [3.22, 2.06, 9.59], [0.76, 3.45, 9.61], [0.75, 0.74, 10.2], [3.2, 4.84, 10.1], [2.41, 0.85, 10.5], [0.03, 4.72, 10.51], [0.22, 4.32, 12.08], [2.71, 1.15, 12.08], [4.85, 4.66, 13.65], [2.42, 0.83, 13.65], [3.17, 4.81, 14.01], [0.75, 0.68, 14.01], [0.75, 3.43, 14.58], [3.17, 2.06, 14.58], [2.42, 3.57, 14.95], [4.85, 1.91, 14.95], [0.25, 1.57, 16.52], [2.68, 3.92, 16.52], [4.85, 1.91, 18.08], [2.42, 3.57, 18.08], [3.17, 2.06, 18.45], [0.75, 3.43, 18.45], [0.75, 0.68, 19.02], [3.17, 4.81, 19.02], [2.42, 0.83, 19.38], [4.85, 4.66, 19.38], [0.25, 4.32, 20.95], [2.68, 1.17, 20.95], [4.85, 4.66, 22.52], [2.42, 0.83, 22.52], [3.17, 4.81, 22.88], [0.75, 0.68, 22.88], [0.75, 3.43, 23.46], [3.17, 2.06, 23.46], [2.42, 3.57, 23.82], [4.85, 1.91, 23.82], [0.26, 1.56, 25.39], [2.69, 3.92, 25.39], [4.86, 1.91, 26.95], [2.42, 3.58, 26.95], [3.18, 2.07, 27.31], [0.75, 3.42, 27.31], [0.74, 0.67, 27.91], [3.18, 4.8, 27.9], [2.42, 0.82, 28.22], [0.02, 4.62, 28.37], [2.67, 1.15, 29.83], [2.04, 1.25, 42.9], [1.22, 5.37, 40.56], [2.83, 5.38, 38.24], [2.02, 1.26, 35.91], [1.22, 5.36, 33.57], [2.75, 5.32, 31.21], [2.04, 3.99, 42.9], [1.22, 2.63, 40.56], [2.83, 2.63, 38.24], [2.02, 4.01, 35.91], [1.23, 2.65, 33.58], [2.75, 2.63, 31.08], [4.46, 2.62, 42.9], [3.65, 1.26, 40.56], [0.4, 1.26, 38.24], [4.44, 2.63, 35.91], [3.6, 1.26, 33.58], [0.29, 1.31, 31.45], [4.46, 5.37, 42.9], [3.65, 4.0, 40.56], [0.4, 4.01, 38.24], [4.44, 5.38, 35.91], [3.66, 3.99, 33.52], [0.33, 4.03, 30.83]], "largest_force_eV_per_A": 0.047}, "notes_on_the_results": {"warnings": ["Alone, the slab of Si₂N₂O has states deep in its gap, as a face that isn't fully reconstructed does. Its bare levels, the dipole and the work may therefore be far from a real surface's, and so may the line-up where the crystals hardly bond.", "Alone, the slab of Si₂N₂O has rearranged, moving an atom of O by 1.6 Å. Its bare levels are that slab's, and the work is measured against it.", "The method joins the film to the table's slab again only where under 0.5 J/m² of work is left, so this joined cell is the search's own, and may not be the lowest. A lower one would have a higher work, and could have another line-up and dipole.", "The comparison with measurements had each search's own bare slabs and joined cell, so it doesn't test a work that is found this way."]}, "run_times": ["structure search with the learned potential PET-MAD and D3 (74 atoms): 179 s on 16 vCPUs (AMD EPYC).", "r²SCAN+rVV10 potentials and edges of a bulk crystal in our DFT code (10 atoms): 12 s on 16 vCPUs (AMD EPYC).", "HSE06 band edges of a bulk crystal in our DFT code (10 atoms): 7 s on 16 vCPUs (AMD EPYC).", "r²SCAN+rVV10 relaxation of a slab in our DFT code, 3 runs (24 to 74 atoms): 24 to 134 s each on 16 vCPUs (AMD EPYC).", "r²SCAN+rVV10 single point of a slab in our DFT code, 3 runs (24 to 74 atoms): 10 to 75 s each on 16 vCPUs (AMD EPYC).", "r²SCAN+rVV10 single point of the table's slab in our DFT code (50 atoms): 45 s on 16 vCPUs (AMD EPYC).", "HSE06 band edges of Si₂N₂O, at listed points and over the zone, in our DFT code (10 atoms): 11 s on 16 vCPUs (AMD EPYC)."]}